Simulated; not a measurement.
{"property": "local vibrational modes of a defect", "host": "orthorhombic Si₂N₂O", "formula": "Si2N2O", "defect": "B on a site of Si", "symbol": "B_Si", "charge": "+1", "space_group_of_the_host": "Cmc2_1", "series": ["Local modes of an atom on a site of Si in orthorhombic Si₂N₂O", "Local modes of B_Si in orthorhombic Si₂N₂O, by charge", "Local modes of B_Si(+1) across hosts"], "method": "Every value is calculated by DFT, and not measured, in the plane-wave PAW program VASP 6.6.1, and is in the meta-GGA r²SCAN unless it's under another method's name. The cell has 80 sites, on the lattice of r²SCAN in our DFT code, with one mean-value k-point, a cutoff of 500 eV and the PAW files B_GW, N_GW_new, O_GW_new and Si. Its charge has a uniform background, and its forces no correction for that. Each run began with a rough one in PBEsol, from neutral atoms, whose mismatch in charge can set off a BRMIX warning there. The form and spin that it starts from were the lowest at this charge in HSE06, in a search of many sites, shapes and spins in our DFT code, on an earlier build, in which this charge is stable for some Fermi levels. That leaves out states whose carrier spreads into the host's bands. Such a search misses a lower form in about 4% of cases. r²SCAN relaxed that start, and moved the light atom (B#1) by ±0.02 Å along three axes. The other force constants began as the perfect supercell's in r²SCAN, with guessed springs for new bonds. Those that a local mode needs were then calculated, by further moves along it, until at least 95% of it lay along calculated moves. That analysis is by our own code. To compare methods, the screened hybrid HSE06 and the GGAs PBEsol and RPBE were each set to relax the defect in that cell, and to move it there along the highest of those modes, up to three (only the highest of a degenerate set), allowing for a small change in their shape. All keep that one lattice. Each method's own would change its values. There is no dispersion term, spin–orbit coupling, temperature or zero-point expansion of the lattice.", "lab_check": "For modes of heavier atoms, r²SCAN passed a check against 45 measured lines in semiconductors, with none in an oxide. It found no mode for one. Its harmonic values of the rest were 2.0% off on average and 9% at worst, and its changes between defects in one host were 8% off, with the right sign in 269 of the 270 that were over 3%. HSE06 was about 2% off, and PBEsol and RPBE 3 to 4% too low. Over both H and heavier atoms, 45 isotope shifts were 4.6% off. Most of the measured lines were read in abstracts, reviews and tables, and no mode in a gap of the host's bands was among them.", "known_error": "In 95 defects in oxides, nitrides and other crystals with wide gaps, a cell of about twice this size changed local modes by 0.5% on average and 2.6% at most, but for one that relaxed otherwise. A 2×2×2 k-mesh changed those of about 120 defects by 0.2% on average and 3% at most. Harder PAW files at 950 eV changed 115 defects' modes by 0.5% on average and 7% at most. Moving every atom changed three defects' by at most 0.2%. A mode near a band's edge can count as local in one cell and not in another, and one can be missed if it's weakly localised, above all in a gap, or if it lies mostly on a displaced neighbour. Under 1,000 cm⁻¹ HSE06's values, which come from its forces, are now and then rough. ", "definitions": "A local mode here lies outside the perfect crystal's phonon bands (over 1% above their top, or in a gap and 2.5% clear of them), and has at least 30% of its kinetic energy on the light atoms and their neighbours. The defect's other atoms may have modes of their own, which are given apart, and only where they were calculated and lie over 2% above the bands. The point group is that of the atoms within about 3 Å of the defect, to 0.05 Å. Modes that it makes degenerate are given as one, at their mean, since the cell's shape and its k-points can split them, and can lower the point group too. Wavenumbers are harmonic unless they're called anharmonic, and are for each element's commonest isotope. Whether a mode shows in infrared absorption or Raman scattering isn't calculated. A light atom's force constants and own wavenumbers are with every other atom held, along its three principal axes, and aren't lines of a spectrum. Its quartiles are those of the wavenumbers among which its kinetic energy along that axis is shared once all atoms move. Inside the host's bands these are rough, since they rest mostly on the perfect crystal's force constants, and are no sharp lines. A small v is a vacancy.", "notes": ["In the search this charge was not stable in r²SCAN, so it may not occur in equilibrium.", "HSE06 has no value for a mode that may mix strongly with others in that method, or that it found unstable.", "PBEsol has no value for a mode that may mix strongly with others in that method, or that it found unstable.", "RPBE has no value for a mode that may mix strongly with others in that method, or that it found unstable."], "structure_in_r²SCAN": {"shape": "One B lies on a 4-fold site of Si, with 1 O at 1.44 Å and 3 N at 1.58 to 1.63 Å.", "point_group": "C1", "atoms_Å": {"B#1": "0.000 0.000 0.000", "O#2": "1.416 0.240 0.101", "N#3": "-0.442 -1.355 0.689", "N#4": "-0.800 1.184 0.688", "N#5": "-0.396 -0.132 -1.581"}, "largest_force_left_eV/Å": 0.007}, "electrons_in_r²SCAN": {"net_spin_μB": 2, "moments_in_the_atoms'_spheres_μB": {"O#2": 0.1, "N#3": 0.26, "N#4": 0.28, "N#5": 0.51}, "least_gap_within_one_spin_at_the_k_point_eV": 0.3, "energies_of_other_net_spins_above_it_unrelaxed_eV": {"0 μB, with every electron paired (opposed spins weren't tried, and may lie lower)": 0.36, "4 μB": 6.23}}, "top_of_the_host's_phonon_bands_in_r²SCAN": "1209 cm⁻¹, from the force constants of a perfect cell of 160 sites. Those lack the long-range field of the longest longitudinal optical waves, which may lie higher, or in a gap. Without that field a gap among the optical bands can also close, and a mode in it then isn't listed.", "local_modes": [{"r²SCAN_wavenumber_cm⁻¹": 851, "degeneracy": 1, "lies": "in the gap between the host's phonon bands, from 768 to 890 cm⁻¹", "shares_of_its_kinetic_energy": {"N#4": 0.33, "N#5": 0.2, "B#1": 0.19, "N#3": 0.06}, "moves_for_a_longest_of_1": {"B#1": "0.72 -0.38 -0.26", "O#2": "0.05 -0.02 -0.02", "N#3": "-0.15 -0.28 0.25", "N#4": "-0.59 0.69 0.43", "N#5": "-0.41 0.64 -0.19"}, "changes_of_bonds_with_those_moves": {"B#1–O#2": -0.58, "B#1–N#3": 0.39, "B#1–N#4": 1.75, "B#1–N#5": 0.12}, "isotopes_in_r²SCAN": [{"change": "¹⁰B in place of ¹¹B at B#1", "wavenumber_cm⁻¹": 859, "shift_cm⁻¹": 8.7}]}, {"r²SCAN_wavenumber_cm⁻¹": 826, "degeneracy": 1, "lies": "in the gap between the host's phonon bands, from 768 to 890 cm⁻¹", "motion": "It's mostly a motion of other atoms, with under a tenth of its kinetic energy on B#1.", "shares_of_its_kinetic_energy": {"N#4": 0.26, "N#5": 0.24, "N#3": 0.21, "B#1": 0.08}, "moves_for_a_longest_of_1": {"B#1": "0.08 -0.61 0.00", "O#2": "-0.03 -0.05 -0.02", "N#3": "0.32 0.74 -0.41", "N#4": "-0.50 0.86 0.07", "N#5": "0.47 -0.84 0.14"}, "changes_of_bonds_with_those_moves": {"B#1–N#3": -1.4, "B#1–N#4": 1.42, "B#1–N#5": -0.21}, "isotopes_in_r²SCAN": [{"change": "¹⁰B in place of ¹¹B at B#1", "wavenumber_cm⁻¹": 831, "shift_cm⁻¹": 4.4}], "by_method_cm⁻¹": {"r²SCAN": 826, "PBEsol": 847, "RPBE": 834}, "methods'_range_as_%_of_their_mean": 2.4}, {"r²SCAN_wavenumber_cm⁻¹": 820, "degeneracy": 1, "lies": "in the gap between the host's phonon bands, from 768 to 890 cm⁻¹", "shares_of_its_kinetic_energy": {"N#3": 0.4, "N#5": 0.19, "B#1": 0.11, "N#4": 0.1}, "moves_for_a_longest_of_1": {"B#1": "0.14 0.49 -0.29", "N#3": "-0.05 -0.65 0.76", "N#4": "-0.02 0.36 -0.36", "N#5": "0.30 -0.61 -0.05"}, "changes_of_bonds_with_those_moves": {"B#1–O#2": -0.17, "B#1–N#3": 1.48, "B#1–N#5": -0.19}, "isotopes_in_r²SCAN": [{"change": "¹⁰B in place of ¹¹B at B#1", "wavenumber_cm⁻¹": 823, "shift_cm⁻¹": 3.0}, {"change": "¹⁵N in place of ¹⁴N at N#3", "wavenumber_cm⁻¹": 805, "shift_cm⁻¹": -14.8}], "by_method_cm⁻¹": {"r²SCAN": 820, "HSE06": 806, "PBEsol": 828, "RPBE": 814}, "methods'_range_as_%_of_their_mean": 2.7}], "light_atoms_in_r²SCAN": [{"atom": "B#1", "neighbours_Å": {"O#2": 1.44, "N#3": 1.582, "N#4": 1.586, "N#5": 1.635}, "principal_axes": [{"axis": "-1.00 -0.08 -0.05", "force_constant_eV/Å²": 22.2, "own_wavenumber_cm⁻¹": 741, "quartiles_cm⁻¹": [580, 740, 850]}, {"axis": "-0.01 -0.39 0.92", "force_constant_eV/Å²": 16.0, "own_wavenumber_cm⁻¹": 629, "quartiles_cm⁻¹": [550, 590, 720]}, {"axis": "-0.09 0.92 0.39", "force_constant_eV/Å²": 14.7, "own_wavenumber_cm⁻¹": 603, "quartiles_cm⁻¹": [530, 550, 680]}]}], "bonds_by_method_Å": {"B#1–O#2": {"r²SCAN": 1.44, "HSE06": 1.426, "PBEsol": 1.456, "RPBE": 1.461}}, "host_crystal": {"primitive_cell_Å": ["0.0000 0.0000 4.8559", "4.4423 2.7505 0.0000", "-4.4423 2.7505 0.0000"], "supercell_matrices": {"80 sites": [[0, 2, 0], [1, -1, -2], [-2, 1, 0]]}}, "run_times": ["r²SCAN relaxation, force constants and local modes, in VASP, in the small cell (80 atoms): 7,640 s on 16 vCPUs (Intel Xeon).", "HSE06 relaxation and displacements, in VASP, in the small cell (80 atoms): 6,385 s on 32 vCPUs (AMD EPYC).", "PBEsol relaxation and displacements, in VASP, in the small cell (80 atoms): 812 s on 16 vCPUs (Intel Xeon).", "RPBE relaxation and displacements, in VASP, in the small cell (80 atoms): 997 s on 16 vCPUs (AMD EPYC).", "r²SCAN single point at another spin, in VASP, in the small cell, 2 runs (80 atoms): 110 to 128 s each on 16 vCPUs (AMD EPYC)."]}